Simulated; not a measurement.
{"formula": "Y3AlVS7", "space_group": "P6_3", "property": "effective masses", "method": {"name": "r²SCAN without spin–orbit coupling or phonons, as the bare bands' conductivity masses, averaged over each edge's carriers at 300 K", "program": "The DFT code and BoltzTraP2 26.3.1", "known_error": "We have no test on magnets, whose masses depend strongly on the functional."}, "notes": ["A carrier's mass is the harmonic mean over directions.", "The distance to the next band is the least at one k-point, among the states within 0.1 eV of the edge.", "The moments are held in their order, which a real crystal may have lost at 300 K. Another order, even of nearly the same energy, can halve or double a heavy mass.", "Coordinates of k are in the reciprocal axes of the conventional cell.", "The remaining notes are on the crystal's structure and ground state.", "r²SCAN can choose the wrong magnetic order, or give one to a crystal that really has none."], "caution": "Some of these results are doubtful; see the notes after them.", "values": {"electron_mass_mₑ": 2.0, "electron_masses_by_direction_mₑ": {"in the ab plane": 3.0, "along c": 1.2}, "electron_density_of_states_mass_mₑ": 2.7, "effective_density_of_conduction_states_at_300_K_per_cm3": 1.1e+20, "conduction_bottom_at": "near k = (0.33, 0.33, 0.42)", "distance_to_the_next_conduction_band_of_its_spin_eV": 0.04, "hole_mass_mₑ": 2.3, "hole_masses_by_direction_mₑ": {"in the ab plane": 12, "along c": 0.89}, "hole_density_of_states_mass_mₑ": 4.7, "effective_density_of_valence_states_at_300_K_per_cm3": 2.5e+20, "valence_top_at": "H", "distance_to_the_next_valence_band_of_its_spin_eV": 0.26}, "structure": {"cell": {"a": 9.629, "c": 6.156}, "sites": [["Y", "6c", 0.1535, 0.3789, 0], ["Al", "2b", "1/3", "2/3", 0.4254], ["V", "2a", 0, 0, 0.3406], ["S", "2b", "1/3", "2/3", 0.788], ["S", "6c", 0.0919, 0.5712, 0.2707], ["S", "6c", 0.1029, 0.2365, 0.5932]], "relaxed_in": "r²SCAN", "starting_structure": "a guess, made by putting other elements into another crystal's structure, and relaxing or resizing it with learned potentials"}, "ground_state": {"method": "r²SCAN", "program": "dft", "energy_above_hull_meV_per_atom": 0, "magnetic_order": "antiferromagnetic"}, "notes_on_the_results": {"notes": ["The conduction band comes within 0.02 eV of its bottom at a point near k = (0.31, 0.35, 0.42) too.", "The gap of these bands, 1.41 eV, is well under HSE06's, 2.43, but HSE06 can overstate the gaps of such compounds, so either may be the nearer.", "The remaining notes are on the crystal's structure and ground state.", "Without a U, the gap in r²SCAN of a compound with moments on an open d shell can be several times too narrow."]}, "run_times": {"this_property": ["r²SCAN single point with band energies, 6 runs (24 atoms, 96 k-points, spin-polarised): from 26 s (bands at 2 k-points) to 3.2 min (bands at 320 k-points) on 16 vCPUs (AMD EPYC), summing to 11 min.", "BoltzTraP2, band interpolation and Boltzmann transport (24 atoms, 12 bands, 457 irreducible k-points): 8 s on 4 vCPUs (AMD EPYC).", "Together these used 3.0 vCPU-hours."]}}